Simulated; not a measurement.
{"film": "amorphous In–Ga–Zn oxide (In:Ga:Zn = 1:4:1)", "defect": "one H in an oxygen vacancy", "series": "Single H atoms in oxygen vacancies in amorphous In–Ga–Zn oxide (In:Ga:Zn = 1:4:1), from site to site", "method": "Plane-wave PAW DFT in our DFT code, at the one k-point (¼, ¼, ¼) and at the film's own fixed lattice. r²SCAN found the structures, with the middle of a smooth cutoff at 330 eV in the searches and then at 540 eV. HSE06, DD-PBE0 and HISS are single points at those structures, at 510 eV. DD-PBE0 has 1/ε∞ = 0.294 of exact exchange, by the film's calculated ε∞, and HISS is a double range-separated hybrid. An even number of electrons was relaxed without spin, and then tested for a lower magnetic state in r²SCAN, but in the hybrids only at saddles with a narrow gap. \"HSE06, relaxed\" is no single point, but has each structure converged again in HSE06. At each charge DFT relaxed starting structures about the site, and for a full shell that stayed there a learned potential proposed more. The lowest form at the site was taken, which needn't be the lowest in the cell. Where hops were searched, it then settled, step by step, into any lower minimum that it reaches with its electrons kept, either over less than 0.2 eV or, if that minimum is no hop away, by a way no higher than its lowest hop. Values are for the settled form unless they say otherwise. Only forms with the H on metal were searched, and a hydroxyl beside trapped electrons may lie lower. Further electrons count as the defect's if a metal within 4.2 Å of the H has a good share of them, so their trap may be a new bond beside it. Some starts at −1 moved metals or an O by 1 to 3 Å to make room for one, and how fast such a form arises is unknown. The learned potential followed up only the first round of those starts, and only where that gave a new or lower form. A hop moves an O or H by over 1.5 Å to another site, or changes what an H is bonded to. It keeps any trapped electrons at every minimum and saddle on its way, and in r²SCAN has a barrier back of at least 0.15 eV. Its barrier is r²SCAN's highest saddle over the start, with no zero-point energy or correction for images. Where it has several, those within 0.1 eV of that one were tested too, and some lower ones, as where its prefactor is large. Its rate adds the waiting time over any of them that lengthens the wait by a quarter or more in some method. An untested one may still be the slowest. A rate is along that one way, and counts no time in any minimum but the start. A hop's end may fall further. A single hop may be undone, so these aren't the activation energies of diffusion. Climbing-image nudged elastic bands (NEBs) ran towards the likeliest neighbouring minima. A saddle was sought at each hump, and any that converged was relaxed down both sides, until saddles, or NEBs with no hump, joined the two ends, or a few rounds had run. The lowest hops found are given, with each sort of end in turn. Rates are from harmonic transition-state theory with quantum modes and no thermal expansion, times Skodje and Truhlar's tunnelling factor for a parabolic barrier. A prefactor is one saddle's rate divided by exp(−barrier/kT), so it includes the zero-point energy, which the barrier leaves out. Every method's rate has r²SCAN's prefactor, in which any other mode within 15 cm⁻¹ of zero counts as 15. The modes are the whole cell's, at the lower cutoff. Structures and charges are r²SCAN's. In, Ga and Zn count as bonded to O within 2.65, 2.35 and 2.5 Å, and to H within 2.45, 2.2 and 2.25. A bond to O is broken or made if it passes that by 0.15 Å on both sides. Coordinates are in Å from the O, the vacant site, the H or the middle of two H.", "film's_making": "The film is modelled by 8 cubic, periodic and stoichiometric cells of 174 atoms, with no surface and no hydrogen of their own. A learned potential cooled each from a melt, at 10 K/ps from 1,900 to 700 K, at no pressure. r²SCAN relaxed the cells to zero pressure, though a cube keeps a shear stress of about 1 GPa, and aged them: it put a vacancy (neutral, and +2) or a proton at each O, or a hydride beside each metal atom, relaxed, undid that and relaxed again, and kept any form that was over 0.04 eV lower with no O–O or metal–metal bond. A wider search can still find lower ones. A sputtered or ALD film isn't made so, and its structure may differ.", "known_errors": "At 34 sites r²SCAN's search was repeated with twice the effort and another seed. Of their 50 lowest barriers, 37 stayed within 0.05 eV. The rest moved by a median of 24%, and three several-fold, mostly as the defect began in another form. At the full cutoff and with opposite finite differences, 12 hops' r²SCAN prefactors moved by 0.08 of a decade (root mean square; 20%), but the harmonic approximation itself wasn't tested. Converged again in cells eight times as large, in r²SCAN at the lower cutoff, 61 barriers moved by 0.10 eV (root mean square; 12% of their mean), and most where the defect rearranges the film widely. Nine more had saddles whose filled level lay over r²SCAN's conduction edge or within 0.3 eV of it, and at least four of those ionised. Even with their electrons kept at the defect, the nine fell by 25% on average (17% in HSE06 at those structures), and two by over 75%. At the same structures, 31 r²SCAN barriers differed in VASP by 0.05 eV (root mean square; 6%). Against the RPA at the same structures, 36 barriers of defects with H were on average 12% lower in r²SCAN, and 7 to 8% in HSE06 and DD-PBE0, while HISS's scattered by 12%. For 24 of bare vacancies, the root mean square difference was 5% in HSE06 and DD-PBE0, 10% in r²SCAN and 14% in HISS.", "lab_check": "We found no measured barrier or rate that is known to be this defect's, so these values are unchecked. Models of films' anneals and transistors' drift that were built on like calculations have missed their tests against measurements.", "cell": {"atoms": "In12 Ga48 Zn12 O102", "side_Å": 12.8, "film's_density_g/cm³": 5.53}, "site": "cell 8, site 73 (InGa2), an O that was chosen at random, apart from its cell's others", "charges": [{"charge": "+1", "start": {"vacant_O_site_in_the_perfect_film": {"its_metals_(and_how_many_O_each_has)": "Ga at 1.81 Å (4 O), Ga at 1.91 Å (5 O), In at 2.12 Å (4 O)", "Bader_charge_e": -1.31, "electron's_potential_energy_over_the_mean_at_O_eV": 0.18}, "hydrogen_is": "H on metal", "hydrogen": [{"nearest_O_Å": 2.521, "its_metals": "Ga at 1.59 Å (4 O)", "Bader_charge_e": -0.43}]}, "search": "52 relaxations at neighbouring places, 19 NEBs and 26 saddles", "ionising": "It can give electrons to the conduction band, as it becomes a hydroxyl. In r²SCAN the lowest such way found has its top 1.66 eV over the start. That is only an upper bound, and has no rate, since the band lies well over its true edge at this k-point.", "hops": "None with a converged saddle and its electrons trapped all the way was found within about 3 eV, which doesn't show that there is none."}], "note_on_the_runs": "A run of rough relaxations has up to four, with the time of all and the steps of the longest.", "run_times": ["rough r²SCAN relaxations of a search, in our DFT code, 18 runs (174 atoms): 400 to 3,621 s each on 4 vCPUs (AMD EPYC, Intel Xeon).", "rough r²SCAN bands, with their saddles and descents, in our DFT code, 19 runs (174 atoms): 137 to 5,180 s each on 8 vCPUs (AMD EPYC, Intel Xeon).", "r²SCAN saddle search and single point, in our DFT code (174 atoms): 342 s on 8 vCPUs (Intel Xeon)."]}